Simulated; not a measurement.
{"material": "Fd-3m YIr₂(110) on Pnma Rb₂ZnCl₄(010)", "family": "metals on semiconductors and insulators", "design": {"substrate": "Rb2ZnCl4", "film": "YIr2", "fit": 1}, "method": "One abrupt interface between two stoichiometric slabs in vacuum, at 0 K, with the film strained to the substrate. Indices are on the axes of each space group's standard setting. Each crystal was relaxed beforehand in r²SCAN+rVV10 in VASP. The learned potential PET-MAD ranked its faces and endings, and with D3 chose the arrangement, and but for magnetic metals and some other magnets set the film's thinning and inner displacements and each slab's far face, which DFT holds as they are. r²SCAN+rVV10 in our DFT code (PAW, 480 eV, dipole correction) relaxed up to 6 Å on each side of the interface, and the same atoms of each slab alone, for up to three pairs of endings. The values are those of the pair with the highest work of separation less the cost of its two cuts, which is the potential's less what the bare slabs gain in DFT. Band edges are those of the unstrained bulk crystals in HSE06, plus any spin–orbit shift from r²SCAN in VASP, lined up by the atoms' potentials in each slab's middle, and followed to the interface along any field there.", "check_against_measurements": {"summary": "The barriers were compared with published measurements on 249 pairs, whatever face was measured and with a pair's two barriers related by its measured gap, and were 0.45 eV off for electrons and 0.53 for holes (root mean square), with the largest misses on wide gaps. Their differences between two substrates under one metal beat predicting none, though for electrons only narrowly without the gaps of over 5 eV, but those between two metals on one substrate didn't: they were 0.44 eV off against 0.38, though 70% of those measured at 0.2 eV or more had the right sign. The works were compared with those of 62 pairs, mostly from liquid drops on ceramics or glass and then raised by 28% (the median by which the solid metals' calculated surface energies exceed their liquids' measured surface tensions), and were 0.76 J/m² too high on average, most of all on nitrides, SiC and diamond, and their differences were worse than predicting none (1.04 against 0.54 J/m²). The dipole is unchecked. Where two metals' barriers were calculated to differ by 0.65 eV or more, the measured difference was typically a third of that, so a ranking of metals is the calculation's, and may not hold in real contacts. The 25 electron barriers that were calculated at 0.6 eV or less, with 1.5 eV or more for holes, were 0.5 eV too low on average. About a fifth of the library was added after this comparison: most of its magnets, ordered alloys and semimetals, every crystal of over 24 atoms, and those with Pr, Nd or a noble gas. Eleven electron barriers with those metals, seven of them Cr's, were then 0.77 eV off, or 0.43 without Cr on BN, which was 2.2 eV too low. Three more were stopped unfinished.", "properties": {"electron barrier": {"bar": "missed, with an error in a change of substrate of 0.63 eV, against a bar of 0.40 and 1.31 for predicting no change", "least_change_taken_as_resolved": "0.65 eV"}, "hole barrier": {"bar": "missed, with an error in a change of substrate of 0.80 eV, against a bar of 0.40 and 1.71 for predicting no change", "least_change_taken_as_resolved": "0.8 eV"}}, "failed": {"a barrier's change between two metals on one substrate": "an error of 0.44 eV, against a bar of 0.40 and 0.38 for predicting no change", "work of separation": "an error in a change of 1.04 J/m², against a bar of 0.45 and 0.54 for predicting no change"}}, "known_limit": "Against measurements of liquid metals on crystals with a gap, this method's works of separation did worse than predicting no change. They are those of ideal, clean faces, and can be many times the measured ones, above all on diamond, SiC and nitrides.", "warnings": ["Only those faces of Rb₂ZnCl₄ that have small cells were tried, so it may have one of lower energy.", "Nothing tests how far the two crystals would react in time, or whether this interface could be grown. Other faces, endings or oxygen contents can give very different values."], "caution": "Some of these results are doubtful; see the notes after them.", "substrate": {"formula": "Rb2ZnCl4", "space_group": "Pnma", "lattice_lengths_A": [9.216, 7.102, 12.592], "face": "(010)", "cells_in_the_ending": 1, "outer_planes_before_relaxing": "Cl₂, Rb₄Zn₂Cl₄ at 1.8 Å (the cut goes through a plane of Cl₄, and leaves it partly filled, with Cl₂)", "on_the_relaxed_bare_face": "each element's outermost atom lies at a depth of 0.0 Å for Cl, 1.7 Å for Zn and 1.7 Å for Rb", "hse06_gap_eV": 5.96, "r2scan_rvv10_gap_without_spin_orbit_coupling_eV": 5.14, "spin_orbit_coupling_included": true, "bare_ionisation_energy_eV": 7.97, "bare_electron_affinity_eV": 2.0}, "film": {"formula": "YIr2", "space_group": "Fd-3m", "lattice_lengths_A": [7.514, 7.514, 7.514], "face": "(110)", "cells_in_the_ending": 1, "outer_planes_before_relaxing": "Ir, Y₂Ir₂ at 1.3 Å, Ir₂ at 2.7 Å (the cut goes through a plane of Ir₂, and leaves it partly filled, with Ir)", "on_the_relaxed_bare_face": "each element's outermost atom lies at a depth of 0.0 Å for Ir and 1.0 Å for Y", "note": "The lattice lengths are the unstrained crystal's, and the bare levels the strained film's.", "bare_work_function_eV": 4.28}, "fit": "3 cells of YIr₂(110) on 1 of Rb₂ZnCl₄(010), with [1-1-2] along [100], in 116.0 Å² and 174 atoms; the film is strained by +0.1% and −3.2% in the plane and +1.5% along its normal", "values": {"electron_barrier_eV": 1.88, "hole_barrier_eV": 4.08, "work_of_separation_J_per_m2": 0.92, "shortest_distance_across_A": 2.42, "interface_dipole_eV": 0.4}, "standard_errors": {}, "definitions": {"electron_barrier_eV": "The substrate's conduction edge less the Fermi level.", "hole_barrier_eV": "The Fermi level less the substrate's valence edge.", "work_of_separation_J_per_m2": "The energy to part the interface into two relaxed slabs, with the film still strained.", "shortest_distance_across_A": "The shortest distance between an atom of the substrate and one of the film.", "interface_dipole_eV": "How far joining raises the film's levels against the substrate's, from where a common vacuum level puts them."}, "search": ["the learned potential PET-MAD, with D3's dispersion, relaxed 32 placings of 3 pairs of endings, and has a work of separation of 0.91 J/m² for this one", "Rb₂ZnCl₄ ends, before relaxing and in one cell of its face, in Cl₂, Rb₄Zn₂Cl₄ at 1.8 Å (the cut goes through a plane of Cl₄, and leaves it partly filled, with Cl₂)", "YIr₂ ends, before relaxing and in one cell of its face, in Ir, Y₂Ir₂ at 1.3 Å, Ir₂ at 2.7 Å (the cut goes through a plane of Ir₂, and leaves it partly filled, with Ir)"], "other_endings": ["in the same DFT with YIr₂ ending in Ir₂, Y₂Ir₂ at 1.3 Å, Ir₂ at 2.7 Å, which ranks 0.11 J/m² behind: electron barrier 1.76 eV, hole barrier 4.20 eV, dipole +0.86 eV and work of separation 0.90 J/m², with a bare work function of 4.63 eV for YIr₂ and Ir–Cl nearest across (its joined cell's furthest atom, of Cl, moved 1.37 Å; less sure, for a rearranged joined cell, the start of a reaction or of mixing and a slab that may have changed form)", "in the same DFT with YIr₂ ending in Y₂Ir₂, Ir₂ at 1.3 Å, Y₂Ir₂ at 2.7 Å, which ranks 0.29 J/m² behind: electron barrier 0.83 eV, hole barrier 5.13 eV, dipole +0.93 eV and work of separation 0.70 J/m², with a bare work function of 3.76 eV for YIr₂ and Y–Cl nearest across (its joined cell's furthest atom, of Cl, moved 1.50 Å; less sure, for a rearranged joined cell)"], "bonding": "shortest distance across 2.42 Å (Ir–Cl, the film's atom first); contacts within 1.17 times their covalent radii and 0.7 Å of both atoms' shortest: Ir–Cl 2.6 per nm² at 2.42–2.56 Å, Ir–Zn 1.7 per nm² at 2.46–2.55 Å, Y–Cl 4.3 per nm² at 2.60–2.88 Å, Y–Zn 1.7 per nm² at 3.12–3.21 Å, Ir–Rb 5.2 per nm² at 3.56–4.01 Å, Y–Rb 0.9 per nm² at 3.95 Å", "structure": {"cell_A": [[9.216, 0.0, 0.0], [0.0, 12.592, 0.0], [0.0, 0.0, 48.0]], "symbols": "Cl Cl Rb Rb Rb Rb Zn Zn Cl Cl Cl Cl Cl Cl Cl Cl Rb Rb Rb Rb Zn Zn Cl Cl Cl Cl Cl Cl Cl Cl Rb Rb Rb Rb Zn Zn Cl Cl Cl Cl Cl Cl Cl Cl Rb Rb Rb Rb Zn Zn Cl Cl Cl Cl Cl Cl Cl Cl Rb Rb Rb Rb Zn Zn Cl Cl Cl Cl Cl Cl Cl Cl Rb Rb Rb Rb Zn Zn Cl Cl Cl Cl Cl Cl Ir Y Y Ir Ir Ir Ir Y Y Ir Ir Ir Ir Y Y Ir Ir Ir Ir Y Y Ir Ir Ir Ir Y Y Ir Ir Ir Ir Y Y Ir Ir Ir Ir Y Y Ir Ir Ir Ir Y Y Ir Ir Ir Ir Y Y Ir Ir Ir Ir Y Y Ir Ir Ir Ir Y Y Ir Ir Ir Ir Y Y Ir Ir Ir Ir Y Y Ir Ir Ir Ir Y Y Ir Ir Ir Ir Y Y Ir Ir Ir", "substrate_atoms": 84, "positions_from_the_learned_potential_A": [[1.66, 8.37, 6.61], [6.26, 10.53, 6.6], [4.76, 4.06, 8.73], [0.15, 2.24, 8.73], [7.95, 8.19, 8.32], [3.35, 10.72, 8.33], [7.07, 11.72, 8.29], [2.46, 7.18, 8.29], [4.71, 7.32, 8.62], [0.1, 11.57, 8.62], [6.36, 1.27, 8.39], [1.75, 5.03, 8.38], [3.04, 1.6, 9.96], [7.65, 4.7, 9.96], [6.18, 10.69, 10.16], [1.56, 8.2, 10.16], [4.42, 8.47, 11.9], [9.02, 10.42, 11.9], [1.13, 5.4, 11.93], [5.74, 0.9, 11.93], [2.1, 0.91, 11.9], [6.71, 5.39, 11.9], [4.47, 5.08, 11.93], [9.08, 1.21, 11.93], [2.88, 11.38, 12.06], [7.48, 7.51, 12.07], [1.65, 8.25, 13.63], [6.26, 10.63, 13.63], [7.57, 4.34, 13.7], [2.96, 1.96, 13.7], [4.76, 4.08, 15.44], [0.16, 2.22, 15.44], [8.06, 7.33, 15.44], [3.45, 11.56, 15.44], [7.15, 11.63, 15.44], [2.54, 7.26, 15.44], [4.78, 7.39, 15.44], [0.18, 11.5, 15.44], [6.29, 1.13, 15.44], [1.68, 5.16, 15.44], [2.96, 1.96, 17.18], [7.57, 4.34, 17.18], [6.26, 10.63, 17.25], [1.65, 8.25, 17.25], [4.45, 8.51, 18.99], [9.06, 10.37, 18.99], [1.16, 5.26, 18.99], [5.77, 1.03, 18.99], [2.06, 0.97, 18.99], [6.67, 5.33, 18.99], [4.43, 5.2, 18.99], [9.04, 1.1, 18.99], [2.93, 11.46, 18.99], [7.54, 7.43, 18.99], [1.65, 8.25, 20.73], [6.26, 10.63, 20.73], [7.57, 4.34, 20.8], [2.96, 1.96, 20.8], [4.79, 4.09, 22.46], [0.16, 2.23, 22.48], [7.87, 7.91, 22.2], [3.47, 11.63, 22.34], [7.15, 11.61, 22.56], [2.39, 7.23, 22.6], [4.61, 7.58, 22.69], [0.18, 11.44, 22.46], [6.29, 1.09, 22.75], [1.74, 5.06, 22.48], [2.96, 1.79, 24.49], [7.52, 5.35, 24.0], [6.42, 10.39, 24.35], [1.36, 7.94, 24.53], [4.21, 8.67, 26.04], [0.12, 10.59, 25.63], [1.03, 4.63, 25.83], [6.0, 0.48, 26.24], [2.26, 1.2, 26.55], [6.41, 5.49, 25.91], [4.17, 5.64, 25.76], [8.96, 1.15, 25.8], [3.17, 11.47, 26.54], [7.44, 7.48, 27.0], [7.37, 3.86, 27.09], [4.33, 2.89, 27.4], [0.67, 1.06, 41.4], [2.91, 12.09, 40.35], [8.85, 11.21, 40.4], [7.44, 1.15, 40.1], [8.98, 3.26, 40.11], [2.0, 9.59, 39.04], [0.52, 1.16, 38.83], [7.44, 12.16, 37.55], [7.41, 2.75, 37.56], [2.83, 1.16, 37.6], [1.29, 11.64, 37.6], [0.53, 1.15, 36.2], [2.05, 9.55, 36.24], [2.83, 12.16, 34.88], [8.97, 11.13, 34.88], [7.43, 1.15, 34.88], [8.97, 3.25, 34.88], [2.04, 9.55, 33.53], [0.5, 1.15, 33.53], [7.43, 12.16, 32.25], [7.42, 2.75, 32.24], [2.8, 1.17, 32.19], [1.28, 11.65, 32.18], [0.58, 1.13, 30.84], [2.01, 9.58, 30.71], [2.92, 12.03, 29.28], [8.88, 11.19, 29.5], [7.41, 1.12, 29.75], [9.0, 3.24, 29.65], [0.49, 1.13, 28.23], [3.74, 5.26, 41.4], [5.98, 3.7, 40.35], [2.71, 2.81, 40.4], [1.3, 5.35, 40.1], [2.84, 7.46, 40.11], [5.08, 1.19, 39.04], [3.59, 5.36, 38.83], [1.3, 3.77, 37.55], [1.27, 6.95, 37.56], [5.9, 5.35, 37.6], [4.36, 3.25, 37.6], [3.6, 5.34, 36.2], [5.12, 1.16, 36.24], [5.9, 3.77, 34.88], [2.82, 2.73, 34.88], [1.29, 5.35, 34.88], [2.83, 7.45, 34.88], [5.11, 1.17, 33.54], [3.59, 5.35, 33.52], [1.29, 3.77, 32.23], [1.3, 6.94, 32.19], [5.91, 5.35, 32.17], [4.34, 3.25, 32.16], [3.66, 5.33, 30.82], [5.03, 1.12, 30.78], [5.98, 3.67, 29.45], [2.68, 2.76, 29.46], [1.33, 5.32, 29.65], [2.89, 7.46, 29.56], [3.69, 5.42, 28.24], [6.81, 9.46, 41.4], [9.05, 7.9, 40.35], [5.78, 7.01, 40.4], [4.37, 9.54, 40.1], [5.91, 11.65, 40.11], [8.15, 5.39, 39.04], [6.66, 9.56, 38.83], [4.37, 7.96, 37.55], [4.34, 11.15, 37.56], [8.97, 9.55, 37.6], [7.43, 7.45, 37.6], [6.67, 9.54, 36.2], [8.19, 5.35, 36.24], [8.97, 7.96, 34.88], [5.9, 6.93, 34.88], [4.36, 9.55, 34.88], [5.9, 11.65, 34.88], [8.18, 5.38, 33.55], [6.66, 9.55, 33.54], [4.37, 7.96, 32.21], [4.33, 11.14, 32.19], [8.99, 9.53, 32.17], [7.43, 7.45, 32.13], [6.66, 9.58, 30.94], [8.21, 5.38, 30.78], [9.12, 7.86, 29.4], [5.84, 6.98, 29.45], [4.39, 9.52, 29.67], [5.94, 11.64, 29.56], [6.8, 9.55, 28.34]], "relaxed_positions_A": [[1.66, 8.37, 6.61], [6.26, 10.53, 6.6], [4.76, 4.06, 8.73], [0.15, 2.24, 8.73], [7.95, 8.19, 8.32], [3.35, 10.72, 8.33], [7.07, 11.72, 8.29], [2.46, 7.18, 8.29], [4.71, 7.32, 8.62], [0.1, 11.57, 8.62], [6.36, 1.27, 8.39], [1.75, 5.03, 8.38], [3.04, 1.6, 9.96], [7.65, 4.7, 9.96], [6.18, 10.69, 10.16], [1.56, 8.2, 10.16], [4.42, 8.47, 11.9], [9.02, 10.42, 11.9], [1.13, 5.4, 11.93], [5.74, 0.9, 11.93], [2.1, 0.91, 11.9], [6.71, 5.39, 11.9], [4.47, 5.08, 11.93], [9.08, 1.21, 11.93], [2.88, 11.38, 12.06], [7.48, 7.51, 12.07], [1.65, 8.25, 13.63], [6.26, 10.63, 13.63], [7.57, 4.34, 13.7], [2.96, 1.96, 13.7], [4.76, 4.08, 15.44], [0.16, 2.22, 15.44], [8.06, 7.33, 15.44], [3.45, 11.56, 15.44], [7.15, 11.63, 15.44], [2.54, 7.26, 15.44], [4.78, 7.39, 15.44], [0.18, 11.5, 15.44], [6.29, 1.13, 15.44], [1.68, 5.16, 15.44], [2.96, 1.96, 17.18], [7.57, 4.34, 17.18], [6.26, 10.63, 17.25], [1.65, 8.25, 17.25], [4.45, 8.51, 18.99], [9.06, 10.37, 18.99], [1.16, 5.26, 18.99], [5.77, 1.03, 18.99], [2.06, 0.97, 18.99], [6.67, 5.33, 18.99], [4.43, 5.2, 18.99], [9.04, 1.1, 18.99], [2.93, 11.46, 18.99], [7.54, 7.43, 18.99], [1.65, 8.25, 20.73], [6.26, 10.63, 20.73], [7.57, 4.34, 20.8], [2.96, 1.96, 20.8], [4.77, 4.05, 22.77], [0.23, 2.16, 22.59], [7.94, 7.7, 22.28], [3.51, 11.46, 22.42], [7.21, 11.57, 22.54], [2.45, 7.15, 22.53], [4.64, 7.56, 22.4], [0.24, 11.41, 22.38], [6.36, 1.05, 22.71], [1.65, 5.05, 22.39], [3.01, 1.53, 24.35], [6.8, 5.88, 24.6], [6.51, 10.28, 24.28], [1.47, 8.01, 24.38], [4.4, 8.37, 25.87], [0.21, 10.46, 25.66], [0.5, 5.13, 26.06], [6.12, 0.28, 26.17], [2.32, 1.06, 26.47], [5.85, 5.35, 26.64], [3.51, 5.26, 25.66], [9.1, 0.95, 25.76], [3.24, 11.33, 26.52], [7.97, 7.83, 26.99], [7.2, 3.42, 26.75], [4.3, 2.44, 27.34], [0.75, 1.13, 41.36], [2.99, 12.16, 40.31], [8.93, 11.27, 40.36], [7.52, 1.21, 40.07], [9.06, 3.32, 40.08], [2.09, 9.65, 39.0], [0.6, 1.22, 38.8], [7.52, 12.22, 37.51], [7.49, 2.81, 37.52], [2.91, 1.22, 37.56], [1.37, 11.71, 37.56], [0.61, 1.21, 36.16], [2.13, 9.61, 36.21], [2.91, 12.22, 34.84], [9.05, 11.19, 34.84], [7.51, 1.22, 34.84], [9.05, 3.32, 34.85], [2.16, 9.59, 33.46], [0.59, 1.22, 33.49], [7.51, 12.23, 32.22], [7.49, 2.82, 32.16], [2.9, 1.2, 32.16], [1.33, 11.7, 32.14], [0.66, 1.2, 30.83], [2.14, 9.62, 30.75], [3.0, 12.08, 29.25], [8.95, 11.26, 29.49], [7.5, 1.18, 29.71], [9.07, 3.29, 29.57], [0.58, 1.15, 28.21], [3.82, 5.32, 41.36], [6.06, 3.76, 40.31], [2.79, 2.88, 40.36], [1.38, 5.41, 40.07], [2.92, 7.52, 40.08], [5.16, 1.25, 39.0], [3.67, 5.42, 38.8], [1.38, 3.83, 37.51], [1.35, 7.01, 37.52], [5.98, 5.42, 37.56], [4.44, 3.31, 37.56], [3.68, 5.41, 36.16], [5.2, 1.22, 36.21], [5.98, 3.83, 34.84], [2.91, 2.8, 34.84], [1.37, 5.41, 34.84], [2.91, 7.51, 34.85], [5.21, 1.22, 33.48], [3.67, 5.42, 33.47], [1.37, 3.81, 32.17], [1.39, 6.98, 32.15], [5.98, 5.41, 32.13], [4.39, 3.31, 32.1], [3.73, 5.39, 30.76], [5.16, 1.18, 30.8], [6.08, 3.67, 29.26], [2.74, 2.83, 29.38], [1.4, 5.37, 29.57], [2.97, 7.53, 29.5], [3.82, 5.53, 28.18], [6.9, 9.52, 41.36], [9.14, 7.96, 40.31], [5.86, 7.07, 40.36], [4.45, 9.61, 40.07], [5.99, 11.72, 40.08], [8.23, 5.45, 39.0], [6.74, 9.62, 38.8], [4.45, 8.03, 37.51], [4.42, 11.21, 37.52], [9.05, 9.61, 37.56], [7.51, 7.51, 37.56], [6.75, 9.6, 36.16], [8.27, 5.42, 36.21], [9.05, 8.03, 34.84], [5.98, 6.99, 34.84], [4.44, 9.61, 34.84], [5.98, 11.71, 34.85], [8.3, 5.4, 33.46], [6.73, 9.62, 33.5], [4.46, 8.0, 32.16], [4.4, 11.2, 32.15], [9.05, 9.6, 32.16], [7.5, 7.5, 32.1], [6.72, 9.65, 30.93], [8.27, 5.4, 30.74], [9.2, 7.93, 29.44], [5.94, 7.03, 29.38], [4.49, 9.58, 29.61], [5.99, 11.7, 29.53], [6.97, 9.57, 28.36]], "largest_force_eV_per_A": 0.072}, "notes_on_the_results": {"warnings": ["Rb₂ZnCl₄'s bare levels, and so the dipole, are those of its partly filled plane, and may be far from a real surface's. So may the line-up, where the crystals hardly bond.", "The joined cell has rearranged, moving an atom of Cl in Rb₂ZnCl₄ by 1.8 Å, and another search could end elsewhere.", "The crystals have begun to react or mix, and the values include that. These atoms have lost at least half of their shortest bonds to their own crystal, and are bonded to the other: 1 Cl of Rb₂ZnCl₄ (from Zn to Ir)."]}, "run_times": ["structure search with the learned potential PET-MAD and D3 (174 atoms): 586 s on 16 vCPUs (AMD EPYC).", "r²SCAN+rVV10 potentials and edges of a bulk crystal in our DFT code (28 atoms): 13 s on 16 vCPUs (AMD EPYC).", "HSE06 band edges of a bulk crystal in our DFT code (28 atoms): 16 s on 60 vCPUs (Intel Xeon).", "r²SCAN+rVV10 relaxation of a slab in our DFT code, 7 runs (84 to 174 atoms): 42 to 1,660 s each on 16 vCPUs (AMD EPYC, Intel Xeon).", "r²SCAN+rVV10 single point of a slab in our DFT code, 3 runs (174 atoms): 412 to 467 s each on 60 vCPUs (Intel Xeon).", "r²SCAN+rVV10 single point of a slab in our DFT code, 4 runs (84 to 90 atoms): 217 to 385 s each on 16 vCPUs (Intel Xeon)."]}